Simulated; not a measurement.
{"subject": "a clean grain boundary", "material": "TaN (WC type)", "boundary": "(10-13) twin boundary", "method": "Plane-wave PAW DFT in our DFT code, at 0 K, without vibrations or spin–orbit coupling. The cell is a periodic bicrystal of 56 atoms, with two equivalent boundaries about 13 Å apart. r²SCAN relaxed its atoms (to 0.01 eV/Å, from a shaken start in place of the program's test for saddles) and its third vector, with the other two held at r²SCAN's bulk lattice. The boundary's energy is the bicrystal's excess over the perfect crystal, on the same k-points in the plane. The work of separation is the energy to part one boundary into two faces in 2 times its repeat, so it has no plastic work and no larger reconstruction. The faces are as the cut leaves them, and may keep part of the boundary. They may also be rough, or rebuild within that repeat as they relax. r²SCAN relaxed the faces on a coarser mesh, and their energy is on one as fine as the bicrystal's. Wherever its k-points in the plane aren't the bicrystal's, the work counts from a further single point of the bicrystal on them. The values in PBEsol and RPBE are single points on r²SCAN's structures, scaled evenly to each method's own bulk volume. The bicrystal's mesh has 150 k-points, a Gaussian smearing of 0.15 eV is extrapolated to none, and the smooth cutoff's middle is 510 eV in r²SCAN, 480 eV in PBEsol and 480 eV in RPBE. The search for lower electronic states was on for these energies.", "search": "Potentials only proposed the structures. 2,001 trials, many with annealing, varied the grains' slide and the boundary's number of atoms, in repeats of up to 4 coincidence cells, at the crystal's own composition. Most ran on the learned potential NEP89, and the learned potential PET-MAD ranked the best. The first two searches, which were independent, ended on the same energy. r²SCAN relaxed 3 candidates, and this is the lowest that ended soundly, or the simplest within 0.003 J/m² plus 0.7% of it. The cut is the weaker in r²SCAN of the two weakest that the potential found in 519 trials, in the boundary's own repeat and a larger one. It tried flat and wavy cuts, and others from annealing which side each atom goes to, on a fitted count of broken bonds.", "lab_check": "Our energies of conducting compounds' boundaries have no lab check, as we found no usable measurement.", "our_tests": "These are of samples from all our crystals. Of 62 boundaries searched again, about three times as long and from other seeds, 4 fell by 3 to 5% in energy and no other by over 1%. In 30, grains 1.7 times as thick changed the energy by 1.3% on average (at most 6.5%), and the excess volume by 0.03 Å (10% of its mean). Relaxing 13 again, with no symmetry and the program's own tolerances and test for saddles, left 12 within 0.5%, while one grain of the other transformed. On six, VASP's r²SCAN was within 3% of our DFT code's in the work of separation, and in the energy within 4%, or 0.003 J/m² for a twin of 0.02.", "doubts": ["Its work of separation is an upper bound, as a larger repeat or a further search may find a weaker cut."], "geometry": {"relation": "The upper grain is the lower one turned by 180° about the boundary's normal.", "disorientation_deg": 72, "lower_grain's_directions": {"x": "[1-210]", "y": "[30-3-2]"}, "r²SCAN_lattice_constants_A": [2.937, 2.937, 2.885], "in_series": ["twins by 180° on planes through [1-210], at 41° (twice the plane's angle to (0001))", "twins by 180° about the boundary's normal"]}, "boundary_energy_J_m2": {"r²SCAN": 2.234, "PBEsol": 2.233, "RPBE": 1.903}, "work_of_separation_J_m2": {"r²SCAN": 4.21, "PBEsol": 4.48, "RPBE": 3.33}, "agreement": "The methods agree on the sign of the boundary's energy, and span 15% of r²SCAN's value. The methods agree on the sign of the work of separation, and span 27% of r²SCAN's value.", "r²SCAN_plain_faces": {"about": "r²SCAN relaxed the perfect crystal's slab, 14 Å thick or more and in its smallest repeat, at the flat cut on this plane that the potential found weakest. Where the grains' planes differ, it's the mean of their two slabs. They weren't rebuilt, and here lie well above the faces that the boundary's own cut leaves. The work to those faces is the work of that cleaving less the boundary's energy.", "work_of_cleaving_the_perfect_crystal_J_m2": 7.62, "work_of_separation_to_those_faces_J_m2": 5.38}, "r²SCAN_form": {"about": "A bond joins unlike atoms within 2.78 Å, so any between like atoms go uncounted. An atom is disturbed if its nearest shells, of twelve or more atoms, lie, as a root mean square, over a tenth of the shortest bond from their places in either grain. A hole's radius is the distance from its middle to the nearest nucleus. Counts are for one boundary.", "excess_volume_A3_per_A2": 0.31, "repeat_in_coincidence_cells": 1, "repeat's_area_A2": 24.0, "the_boundary's_plane_is": "no mirror or glide plane", "disturbed_atoms_per_nm2": 45.9, "net_bonds_missing_per_nm2": 12.5, "bonds_cut_in_separation_per_nm2": 29.2, "shortest_distances_A": {"bicrystal": {"N–N": 2.48, "N–Ta": 2.09, "Ta–Ta": 2.8}, "bulk": {"N–N": 2.88, "N–Ta": 2.23, "Ta–Ta": 2.88}}, "roomiest_hole's_radius_A": {"bicrystal": 2.03, "bulk": 1.84}}, "r²SCAN_sites": {"about": "The 11 most disturbed of the boundary's unlike sites, and then the bulk's.", "columns": ["element", "height_over_the_boundary_A", "in_each_repeat", "bonds", "shortest_bond_A", "mean_bond_A", "voronoi_volume_A3", "bader_charge_e"], "rows": [["Ta", 0.38, 1, 6, 2.16, 2.26, 11.9, 1.86], ["N", 0.39, 1, 6, 2.19, 2.28, 11.9, -1.69], ["N", -0.85, 1, 5, 2.09, 2.14, 10.7, -1.67], ["Ta", -0.79, 1, 5, 2.19, 2.22, 11.8, 1.54], ["Ta", 1.38, 1, 4, 2.19, 2.22, 13.1, 1.02], ["N", -1.68, 1, 5, 2.13, 2.22, 12.3, -1.61], ["N", 1.63, 1, 5, 2.12, 2.18, 11.1, -1.61], ["Ta", 2.06, 1, 6, 2.18, 2.26, 11.3, 1.74], ["N", 2.4, 1, 6, 2.18, 2.22, 10.6, -1.66], ["Ta", -2.61, 1, 6, 2.09, 2.18, 10.3, 1.86], ["Ta", -1.66, 1, 6, 2.14, 2.25, 11.2, 1.7], ["Ta", "bulk", null, 6, 2.23, 2.23, 10.8, 1.66], ["N", "bulk", null, 6, 2.23, 2.23, 10.8, -1.66]]}, "r²SCAN_other_forms": [{"repeat_in_coincidence_cells": 1, "boundary_energy_J_m2": 2.455, "excess_volume_A3_per_A2": 0.42}, {"repeat_in_coincidence_cells": 1, "boundary_energy_J_m2": 2.66, "excess_volume_A3_per_A2": 0.55}], "r²SCAN_structure": {"about": "The relaxed bicrystal, in Cartesian Å. One boundary lies at z = 12.90, and the other at about 0.", "cell": [[2.937, 0.0, 0.0], [1.468, 8.156, 0.0], [0.0, 0.0, 25.808]], "atoms": ["Ta 2.94 3.13 0.38", "N 1.47 7.65 0.39", "Ta 1.47 5.54 1.38", "N 1.47 2.01 1.63", "Ta 2.94 8.03 2.06", "N 2.94 4.28 2.40", "Ta 2.94 2.22 3.15", "N 1.47 6.73 3.21", "Ta 1.47 4.61 4.03", "N 1.47 0.92 4.16", "Ta 2.94 7.01 4.87", "N 2.94 3.30 5.08", "Ta 2.94 1.21 5.82", "N 1.47 5.71 5.94", "Ta 1.47 3.60 6.71", "N 2.94 8.07 6.85", "Ta 2.94 5.98 7.60", "N 2.94 2.29 7.75", "Ta 2.94 0.20 8.52", "N 1.47 4.68 8.63", "Ta 1.47 2.59 9.40", "N 2.94 7.07 9.55", "Ta 2.94 4.92 10.29", "N 2.94 1.31 10.47", "N 1.47 3.69 11.23", "Ta 1.47 7.35 11.24", "N 2.94 6.03 12.06", "Ta 1.47 1.62 12.11", "Ta 1.47 5.02 13.29", "N 2.94 0.51 13.30", "Ta 2.94 2.62 14.28", "N 2.94 6.15 14.53", "Ta 1.47 0.12 14.97", "N 1.47 3.88 15.31", "Ta 1.47 5.93 16.05", "N 2.94 1.42 16.11", "Ta 2.94 3.55 16.93", "N 2.94 7.24 17.06", "Ta 1.47 1.15 17.77", "N 1.47 4.85 17.98", "Ta 1.47 6.95 18.72", "N 2.94 2.45 18.85", "Ta 2.94 4.56 19.61", "N 1.47 0.09 19.76", "Ta 1.47 2.17 20.50", "N 1.47 5.87 20.65", "Ta 1.47 7.96 21.42", "N 2.94 3.47 21.53", "Ta 2.94 5.57 22.30", "N 1.47 1.09 22.46", "Ta 1.47 3.23 23.19", "N 1.47 6.85 23.37", "N 2.94 4.47 24.13", "Ta 2.94 0.81 24.15", "N 1.47 2.13 24.96", "Ta 2.94 6.53 25.02"]}, "notes_on_the_results": {"doubts": ["In r²SCAN, PBEsol and RPBE the cleaved cell is spin-polarised."]}, "run_times": ["search for the boundary's low forms, on the learned potential NEP89 (in LAMMPS) and the learned potential PET-MAD, 2 runs: 1,185 to 1,355 s each on 16 vCPUs (AMD EPYC).", "r²SCAN relaxation of the bulk, in our DFT code (2 atoms): 33 s on 16 vCPUs (AMD EPYC).", "r²SCAN relaxation of one form of the boundary, with single points of it and of the perfect crystal, in our DFT code, 3 runs (52 to 56 atoms): 255 to 366 s each on 16 vCPUs (AMD EPYC).", "choice of the supercell (168 atoms): 1 s on 16 vCPUs (AMD EPYC).", "r²SCAN relaxation of the boundary's supercell, in our DFT code, 2 runs (168 atoms): 93 to 244 s each on 16 vCPUs (AMD EPYC).", "search for the weakest cut, on the learned potential PET-MAD, 2 runs (56 to 112 atoms): 91 to 115 s each on 16 vCPUs (AMD EPYC).", "r²SCAN relaxation and single point of the cleaved cell, in our DFT code, 2 runs (56 atoms): 1,288 to 2,250 s each on 16 vCPUs (AMD EPYC).", "r²SCAN single points of the bicrystal and the perfect crystal, in our DFT code, 3 runs (26 to 56 atoms): 669 to 1,234 s each on 16 vCPUs (AMD EPYC).", "search for the weakest cut, by annealing on broken bonds and then on the learned potential PET-MAD, 2 runs (56 to 112 atoms): 86 to 211 s each on 16 vCPUs (Intel Xeon).", "r²SCAN relaxation and single point of the cleaved cell, in our DFT code, 3 runs (32 to 112 atoms): 92 to 456 s each on one H100.", "r²SCAN single point of the bicrystal, on the k-points of its wider cleaved cell, in our DFT code (56 atoms): 40 s on one H100.", "PBEsol relaxation of the bulk, in our DFT code (2 atoms): 27 s on 16 vCPUs (AMD EPYC).", "PBEsol single points of the bicrystal and the perfect crystal, in our DFT code (56 atoms): 362 s on 16 vCPUs (AMD EPYC).", "PBEsol single point of the cleaved cell, in our DFT code (112 atoms): 60 s on one H100.", "PBEsol single point of the bicrystal, on the k-points of its wider cleaved cell, in our DFT code (56 atoms): 23 s on one H100.", "RPBE relaxation of the bulk, in our DFT code (2 atoms): 26 s on 16 vCPUs (AMD EPYC).", "RPBE single points of the bicrystal and the perfect crystal, in our DFT code (56 atoms): 415 s on 16 vCPUs (AMD EPYC).", "RPBE single point of the cleaved cell, in our DFT code (112 atoms): 60 s on one H100.", "RPBE single point of the bicrystal, on the k-points of its wider cleaved cell, in our DFT code (56 atoms): 30 s on one H100.", "search for the perfect crystal's weakest flat cut, on the learned potential PET-MAD (32 atoms): 26 s on 8 vCPUs (AMD EPYC)."]}